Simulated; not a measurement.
{"formula": "Mg3MoN3", "space_group": "Cmcm", "property": "surface energy and band edges", "of": {"face": "(0 1 0)", "termination": "Mg, with Mg2N3 at 0.13 Å beneath it as cut"}, "method": {"name": "r²SCAN on a slab, with HSE06 for the band edges that are marked so", "program": "dft"}, "notes": ["Those differ slightly, which adds to the error of any difference between the runs, and can by itself fail a check.", "The cut breaks 16.3 Mg–N (2.14 to 2.18 Å) bonds per nm², for the two new faces together.", "The slab is bare and stoichiometric. A learned potential (PET-OMat) chose its cut and starting positions, from which r²SCAN relaxed it, with its middle held.", "The remaining notes are on the crystal's structure and ground state.", "r²SCAN can choose the wrong magnetic order, or give one to a crystal that really has none."], "caution": "Some of these results are doubtful; see the notes after them.", "values": {"surface_energy_J_per_m2": null, "ionisation_energy_eV": null, "electron_affinity_eV": null}, "structure": {"cell": {"a": 8.281, "b": 9.067, "c": 4.449}, "sites": [["Mg", "4c", 0, 0.1077, 0.25], ["Mg", "8g", 0.24, 0.3799, 0.25], ["Mo", "4c", 0, 0.6603, 0.25], ["N", "4c", 0, 0.8719, 0.25], ["N", "8g", 0.2275, 0.6198, 0.25]], "relaxed_in": "r²SCAN", "starting_structure": "a guess, made by putting other elements into a known structure and scaling its cell", "slab": {"atoms": 70, "thickness_A": 22.7, "surface_cell": {"a": 4.45, "b": 8.28, "gamma": 90.0}}}, "ground_state": {"method": "r²SCAN", "program": "dft", "energy_above_hull_meV_per_atom": 217, "magnetic_order": "antiferromagnetic"}, "notes_on_the_results": {"notes": ["The slab, or the cell that it's set against, may not have kept the crystal's state of spins and orbitals, since the slab has under a quarter of that cell's gap. So its figures are unreliable, and none is given as a value.", "The remaining notes are on the crystal's structure and ground state.", "Calculated moments can open a gap as narrow as this crystal's in one that is really a metal, as r²SCAN's do in TaSe₂, though a real gap may also be wider."], "on_the_method": {"known_error": "None applies, since it gives no value."}}, "run_times": {"this_property": ["The learned potential PET-OMat, first guess at the structure, which DFT may not use (14 atoms): 9 s on 4 vCPUs (AMD EPYC).", "The learned potential PET-OMat, screening and relaxations of candidate slabs, 3 runs (at most 96 atoms): from 46 s (1 face) to 3.5 min (12 faces) on 16 vCPUs, summing to 5.2 min.", "r²SCAN relaxation in a fixed cell, 6 runs (spin-polarised, cell with vacuum): from 37 s (42 atoms, 15 k-points, 7 steps) to 95 s (70 atoms, 16 k-points, 6 steps) on 16 vCPUs (AMD EPYC), summing to 5.9 min.", "r²SCAN single point, 11 runs (spin-polarised): from 13 s (14 atoms, 224 k-points) to 94 s (70 atoms, 28 k-points, cell with vacuum) on 16 vCPUs (AMD EPYC), summing to 8.1 min.", "r²SCAN single point (14 atoms, 200 k-points, spin-polarised): 31 s on 4 vCPUs (AMD EPYC).", "r²SCAN single point with band energies, 3 runs (70 atoms, spin-polarised, cell with vacuum): from 1.9 min (25 k-points, bands at 13 k-points) to 2.8 min (28 k-points, bands at 21 k-points) on 16 vCPUs (AMD EPYC), summing to 6.8 min.", "r²SCAN single point with band energies, 2 runs (14 atoms, bands at 1 k-point, spin-polarised): 16 s (54 k-points) and 25 s (128 k-points) on 4 vCPUs (AMD EPYC).", "HSE06 single point with band energies, 3 runs (14 atoms, 54 k-points, spin-polarised): from 40 s (bands at 4 k-points) to 52 s (bands at 7 k-points) on 16 vCPUs (AMD EPYC), summing to 2.3 min.", "PBEsol+U single point, 2 runs (14 atoms, 16 k-points, spin-polarised): 8 s each on 4 vCPUs (AMD EPYC).", "PBEsol+U search for the lowest filling of the orbitals (14 atoms, 16 k-points, spin-polarised, light settings): 11 s on 4 vCPUs (AMD EPYC).", "HSE06 single point with band energies (14 atoms, 54 k-points, bands at 4 k-points, spin-polarised): 3.3 min on 16 vCPUs (AMD EPYC).", "HSE06 single point, 3 runs (42 atoms, spin-polarised, cell with vacuum): from 2.8 min to 3.6 min (both of those: 8 k-points) on 16 vCPUs (AMD EPYC), summing to 9.2 min.", "Together these used 11 vCPU-hours.", "These runs were for 3 cuts of its faces together."]}}